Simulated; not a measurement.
{"formula": "Sc3Ru3Ge2B", "space_group": "P-62m", "property": "orbital make-up of the electronic states", "method": {"name": "r²SCAN, with Löwdin's projections of the states", "program": "our DFT code", "known_error": "In our tests on 61 crystals, our DFT code and VASP agreed within 0.05 eV on a centre and 1 point on a share nine times in ten, but another choice of orbitals often changes a share by 10 to 60% of itself, and typically moves a centre by 0.1 eV, or by 0.3 for an early metal's d and 0.7 for a metal's p."}, "notes": ["Our DFT code projects the states on free atoms' orbitals, made orthogonal by Löwdin's method, and our own script averages over energy, so counts and shares are approximate.", "A shell's centre is the mean energy of the middle 80% of its filled states, over all its element's atoms, and its marks are the means around their 10% and 90% points. Its count includes its share of the bonds, so a formally empty shell has one too.", "Energies are from the Fermi level, and states are counted down to −12 eV, or −17 for Sc 3d, Ge 4s, Ge 4p and B 2p. A shell may have gaps between its marks, so its centre is a mean and needn't be a level. Weight in a distant band can pull a mark far out, and the centre too.", "Densities of states are of both spins, and are converged to about 5%, except beside narrow peaks and in dips. Those at the Fermi level are averaged over about 0.1 eV, so beside a steep edge they take in its tail.", "The rest of the states lies in shells that aren't named, such as most elements' outer s, or in no orbital, as between the atoms. Most metals' empty p shells aren't projected on, so their neighbours' counts and shares take in part of that weight.", "The d shell of Sc is wide enough to take in part of the neighbours' states, so its weight in the filled states and at the Fermi level can be too high."], "structure": {"cell": {"a": 6.869, "c": 3.272}, "sites": [["Sc", "3f", 0.3756, 0, 0], ["Ru", "3g", 0.7645, 0, 0.5], ["Ge", "2d", "1/3", "2/3", 0.5], ["B", "1a", 0, 0, 0]], "relaxed_in": "r²SCAN", "starting_structure": "a guess, made by putting other elements into another crystal's structure, and relaxing or resizing it with learned potentials"}, "values": {"filled_shells": {"Sc 3d": {"electrons_per_atom": 1.9, "centre_eV": -2.17, "lower_mark_eV": -6.1, "upper_mark_eV": -0.5}, "Ru 4d": {"electrons_per_atom": 7.3, "centre_eV": -2.23, "lower_mark_eV": -4.4, "upper_mark_eV": -0.7}, "Ge 4s": {"electrons_per_atom": 1.4, "centre_eV": -8.96, "lower_mark_eV": -10.0, "upper_mark_eV": -5.6}, "Ge 4p": {"electrons_per_atom": 3.1, "centre_eV": -2.82, "lower_mark_eV": -4.8, "upper_mark_eV": -0.7}, "B 2p": {"electrons_per_atom": 2.5, "centre_eV": -3.47, "lower_mark_eV": -5.0, "upper_mark_eV": -0.9}}, "states_at_the_fermi_level_per_eV_per_atom": 0.29, "mean_states_per_eV_per_atom_in_ranges_from_the_fermi_level": {"−1.5 to 0 eV": 0.86, "−0.3 to 0 eV": 0.48, "0 to 0.3 eV": 0.23, "0 to 1.5 eV": 0.3}, "shares_at_the_fermi_level_percent": {"Ru 4d": 41, "Sc 3d": 28, "Ge 4p": 23, "B 2p": 2, "Ge 4s": 1, "the rest": 7}, "states_at_the_fermi_level_per_eV_per_atom_of_its_element": {"Sc 3d": 0.24, "Ru 4d": 0.36, "Ge 4s": 0.007, "Ge 4p": 0.3, "B 2p": 0.057}}, "ground_state": {"method": "r²SCAN", "program": "our DFT code", "energy_above_hull_meV_per_atom": 0, "magnetic_order": "none"}, "notes_on_the_results": {"notes": ["Within 1.5 eV of the Fermi level the density of states, per eV and atom and averaged over about 0.1 eV, is highest (1.25) at −1.35 eV. It stays above half of that from −2.23 to −0.28 eV, which reaches beyond those 1.5 eV. Within 1.5 eV of the Fermi level it is lowest (0.17) at +0.45 eV."]}, "run_times": {"this_property": ["Our DFT code, r²SCAN single point with density of states (9 atoms, 396 k-points, 2,420-point k-mesh for the density of states): 95 s on 4 vCPUs (AMD EPYC)."]}}